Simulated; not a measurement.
{"property": "cleavage", "host": "P", "host_structure": "black-phosphorus-type", "plane": "(0 0 1)", "series": ["The cleavage of black-phosphorus-type P", "The cleavage of black-phosphorus-type crystals on (0 0 1)"], "definition": "The work of separation is the energy to part the crystal at a cut, per unit area, and so is the sum of the two new faces' energies. The rigid one moves the two sides apart with no atom relaxed, and the traction is its slope with the opening. The cut is the one with the lowest relaxed work that was found in the plane's own cell, and the lowest work also counts any wider cell that was searched. Griffith's toughness is the stress intensity at which a sharp mode-I crack on this plane releases the lowest work, by anisotropic elasticity in plane strain. It is given as a range over the directions of the crack's front. It leaves out lattice trapping and plastic flow, so a ductile metal's real toughness is far higher. The z axis is the plane's normal, so a slab's upper face is (0 0 1).", "method": "r²SCAN+rVV10 in VASP 6.6.1 (a patched build), on 16 atoms that are 17.9 Å thick, in a cell of 3.30 × 5.59 Å at 73°, with about 12.5 Å of vacuum once they're apart. The learned potential PET-MAD ranked 3 cuts of the plane's own cell, and searched the lowest for other forms, in 36 relaxations from shakes and bursts of heat. It searched 2 doubled cells and the 2×2 one likewise, for reconstructions and stepped cuts, in 3375 more. r²SCAN+rVV10 then relaxed the starts that are listed, and every value and structure here is DFT's. No atom was added or removed, and a reconstruction of a longer period would be missed. Proposed forms in which a layer peels off, or a whole dense plane of a clean face slides onto other sites, were left out, since in a metastable crystal they begin another phase. The slab's middle, with 4 of its atoms, was held as in the crystal. The rest was relaxed on 32 k-points, and the energy is on 72 k-points, with Gaussian smearing of 0.1 eV and, where its faces differ, a dipole correction. A relaxation had that only if the slab has a gap and its two vacuum levels differ by over 1 eV. The closed cell has the same points in the plane, and its cut was opened by lengthening its third vector, with fewer points along that as it opens. All values are from plane waves to 600 eV and the PAW dataset P_h. Stresses were corrected for the basis's Pulay stress. Moments, parallel on each face, were tried on the atoms that lose bonds, in the rigid cut and in any low slab with a gap under 0.6 eV. A magnetic state is given if it's over 4 meV lower, so where moments are just setting in, a traction can be too high by a few per cent of the peak. rev-vdW-DF2 and optB88-vdW repeated the key energies, and the traction at r²SCAN+rVV10's peak, as single points on its structures, strained to their own lattices. The other functionals had the starting moments of r²SCAN+rVV10's magnetic states, and tried no others. Bader's charges are from critic2. Neighbours are listed out to 2.70 Å, or to 1.22 times the nearest one's distance if that is more, and gaps are those on the k-mesh. There is no spin–orbit coupling, zero-point motion or temperature.", "known_errors": "On the cases calculated so far, the main method missed its check against published measurements, most of them taken from abstracts or at second hand: Griffith's toughness was off by 31% (0.18 MPa√m) at the median of 37 measured planes of brittle crystals, and too low in 25, and the order was right in 92% of the pairs whose measurements differ by over 30%. The plane of lowest toughness was one that is seen to cleave most readily in 36 of 47 crystals. In a sample of planes, a finer k-mesh or a thicker slab moved the work by under 1%, but by 3% where a face reconstructs deeply. Single points in a second code, our DFT code, on the same structures gave most works within 2%, and all within about 4%. With dispersion a slab still attracts its images: twice the vacuum raised such functionals' works by up to 0.013 J/m², which is 3% of a layered crystal's. A harder search of the wider cells was then added wherever a wider form competes, except in metallic elements, but such a plane may have a still lower one. The traction is that of the cut of the lowest rigid work, and on the learned potential another cut's peak is over 10% lower in 4% of planes. ", "doubts": ["Some of these results are doubtful; see the notes after them."], "rigid_work_of_separation_J_per_m2": {"r2SCAN+rVV10": 2.01, "rev-vdW-DF2": 1.891, "optB88-vdW": 1.914}, "relaxed_work_of_separation_J_per_m2": {"r2SCAN+rVV10": 1.903, "rev-vdW-DF2": 1.802, "optB88-vdW": 1.782}, "relaxed_work_of_separation_in_a_wider_cell_J_per_m2": {"r2SCAN+rVV10": 0.983, "rev-vdW-DF2": 0.872, "optB88-vdW": 0.951}, "agreement_on_the_lowest_work": "The methods span 0.111 J/m², or 12% of their mean size.", "peak_traction_GPa": {"r2SCAN+rVV10": 11.9, "rev-vdW-DF2": 10.5, "optB88-vdW": 10.1}, "agreement_on_the_traction": "The methods span 1.8 GPa, or 17% of their mean size.", "opening_at_the_peak_r2SCAN+rVV10_ang": 0.8, "Griffith_toughness_r2SCAN+rVV10_MPa_sqrt_m": [0.152, 0.288], "stiffness_along_the_normal_r2SCAN+rVV10_GPa": 60, "cut": {"bonds_broken_in_the_cell": "1 P–P of 2.25 Å", "outermost_atoms": "1 P on both faces", "gap_between_its_atomic_planes_ang": 0.76, "bonds_broken_per_nm2": 5.7, "rigid_work_per_broken_bond_r2SCAN+rVV10_eV": 2.21}, "perfect_crystal_r2SCAN+rVV10": {"space_group": "Cmce (64)", "conventional_cell_to_which_the_indices_refer": {"a_ang": 3.3, "b_ang": 10.681, "c_ang": 4.464}, "gap_eV": 0.01, "atoms": [{"element": "P", "neighbours_ang": "2 P at 2.211, 1 P at 2.249", "bader_charge_e": 0.0}]}, "rigid_opening_r2SCAN+rVV10": {"columns": ["opening_ang", "energy_J_per_m2", "traction_GPa", "gap_eV", "largest_moment_muB"], "rows": ["0 | 0.0 | 0.0 | 0.01 | –", "0.15 | 0.032 | 4.21 | 0.02 | –", "0.3 | 0.122 | 7.66 | 0.04 | –", "0.45 | 0.258 | 10.2 | 0.0 | –", "0.6 | 0.423 | 11.5 | 0.0 | –", "0.75 | 0.6 | 11.9 | 0.0 | –", "0.8 | 0.66 | 11.9 | 0.0 | –", "1.05 | 0.949 | 10.9 | 0.0 | –", "1.4 | 1.291 | 8.57 | 0.0 | –", "1.9 | 1.636 | 4.57 | 0.0 | 0.1", "2.6 | 1.825 | 1.44 | 0.0 | 0.16", "3.6 | 1.914 | 0.56 | 0.0 | 0.17", "apart | 2.005 | – | 0.0 | 0.18"]}, "starts_on_the_coarser_mesh_r2SCAN+rVV10": [{"start": "the rigid cut", "work_J_per_m2": 1.9, "ended": "as the one given"}, {"start": "a shake of the best", "work_J_per_m2": 1.9}, {"start": "the potential's lowest", "cells": 2, "cut": "another, which is stepped", "work_J_per_m2": 0.98, "ended": "as the one given"}, {"start": "the potential's lowest", "cells": 2, "cut": "another, which is stepped", "work_J_per_m2": 1.71}, {"start": "the potential's lowest", "cells": 2, "work_J_per_m2": 1.61}, {"start": "a shake of the best", "cells": 2, "cut": "another, which is stepped", "work_J_per_m2": 0.98}], "relaxed_slab_r2SCAN+rVV10": {"slab_gap_eV": 0.0, "work_function_eV": 5.26, "outermost_atoms_of_either_face": [{"element": "P", "depth_ang": 0.0, "moved_outwards_ang": -0.3, "moved_sideways_ang": 0.2, "neighbours_ang": "2 P at 2.136", "bader_charge_e": 0.05}, {"element": "P", "depth_ang": 1.34, "moved_outwards_ang": -0.17, "moved_sideways_ang": 0.43, "neighbours_ang": "2 P at 2.136, 1 P at 2.231", "bader_charge_e": -0.1}, {"element": "P", "depth_ang": 2.09, "moved_outwards_ang": -0.17, "moved_sideways_ang": 0.41, "neighbours_ang": "2 P at 2.214, 1 P at 2.231", "bader_charge_e": 0.06}], "structure": {"cell_ang": [[3.3, 0.0, 0.0], [1.65, 5.34, 0.0], [0.0, 0.0, 29.6]], "atoms_ang": ["P -1.650 4.483 6.553", "P -1.650 -0.631 7.891", "P -1.650 1.468 8.647", "P -1.650 -3.954 10.121", "P -1.650 4.540 10.604", "P -1.650 -1.016 12.075", "P -1.650 1.058 12.945", "P -1.650 -4.282 14.417", "P -1.650 4.282 15.177", "P -1.650 -1.058 16.649", "P -1.650 1.016 17.519", "P -1.650 -4.540 18.990", "P -1.650 3.954 19.473", "P -1.650 -1.468 20.947", "P -1.650 0.631 21.703", "P -1.650 -4.483 23.042"]}}, "slab_in_the_wider_cell_r2SCAN+rVV10": {"cell": "3.30 × 10.68 Å", "sort": "a stepped cut, which shares the atoms otherwise between the sides", "slab_gap_eV": 0.46, "ionisation_energy_of_the_highest_filled_level_which_may_be_a_surface_state_eV": 4.95, "outermost_atoms_of_either_face": [{"element": "P", "depth_ang": 0.0, "neighbours_ang": "2 P at 2.223, 1 P at 2.307", "bader_charge_e": -0.01}, {"element": "P", "depth_ang": 0.92, "neighbours_ang": "3 P at 2.235", "bader_charge_e": 0.01}, {"element": "P", "depth_ang": 1.02, "neighbours_ang": "2 P at 2.253, 1 P at 2.307", "bader_charge_e": -0.02}, {"element": "P", "depth_ang": 1.28, "neighbours_ang": "2 P at 2.223, 1 P at 2.236, 1 P at 2.695", "bader_charge_e": 0.01}, {"element": "P", "depth_ang": 2.36, "neighbours_ang": "2 P at 2.235, 1 P at 2.263", "bader_charge_e": 0.0}], "structure": {"cell_ang": [[3.3, 0.0, 0.0], [0.0, 10.681, 0.0], [0.0, 0.0, 31.8]], "atoms_ang": ["P -1.653 2.527 7.404", "P -0.003 6.336 10.644", "P -1.653 -4.308 12.120", "P -0.003 1.774 8.688", "P -1.653 4.598 8.422", "P -0.003 10.249 8.326", "P -1.653 -0.879 9.765", "P -0.003 4.183 9.898", "P -1.653 1.135 10.796", "P -0.003 6.399 15.177", "P -1.653 -4.282 16.649", "P -0.003 1.101 12.264", "P -1.653 4.272 12.946", "P -0.003 9.643 12.939", "P -1.653 -1.058 14.417", "P -0.003 4.282 14.417", "P -1.653 1.058 15.177", "P -0.003 6.442 19.562", "P -1.653 -4.206 21.030", "P -0.003 1.058 16.649", "P -1.653 4.282 17.409", "P -0.003 9.622 17.409", "P -1.653 -1.068 18.880", "P -0.003 4.303 18.887", "P -1.653 1.032 19.706", "P -0.003 7.115 23.138", "P -1.653 -2.813 24.422", "P -0.003 0.996 21.182", "P -1.653 4.461 22.061", "P -0.003 9.523 21.928", "P -1.653 -0.743 23.404", "P -0.003 4.909 23.500"]}}, "notes_on_the_results": {"doubts": ["From either of two starts, a single point for rev-vdW-DF2's value kept under half the moments of the state that it repeats, so it may be another magnetic state's."]}, "run_times": ["r²SCAN+rVV10 relaxation of the crystal, in VASP (4 atoms): 580 s on 16 vCPUs (AMD EPYC).", "a search of cuts and their faces on the learned potential PET-MAD (16 atoms): 102 s on 16 vCPUs (AMD EPYC).", "r²SCAN+rVV10 relaxation of a slab, in VASP, 5 runs (16 to 32 atoms): 321 to 1,799 s each on 16 vCPUs (AMD EPYC, Intel Xeon).", "r²SCAN+rVV10 trial of moments, in VASP, 6 runs (16 to 32 atoms): 334 to 1,314 s each on 16 vCPUs (AMD EPYC, Intel Xeon).", "r²SCAN+rVV10 relaxation of a slab, from a shake, in VASP, 2 runs (16 to 32 atoms): 768 to 1,968 s each on 16 vCPUs (AMD EPYC).", "r²SCAN+rVV10 single point of the closed cell, in VASP (16 atoms): 194 s on 16 vCPUs (AMD EPYC).", "r²SCAN+rVV10 single point of a slab, in VASP, 4 runs (16 to 32 atoms): 352 to 1,054 s each on 16 vCPUs (AMD EPYC, Intel Xeon).", "r²SCAN+rVV10 single point of a partly opened cut, in VASP, 11 runs (16 atoms): 181 to 774 s each on 16 vCPUs (AMD EPYC, Intel Xeon).", "rev-vdW-DF2 relaxation of the crystal, in VASP (4 atoms): 295 s on 16 vCPUs (AMD EPYC).", "rev-vdW-DF2 single point of the closed cell, in VASP (16 atoms): 58 s on 16 vCPUs (AMD EPYC).", "rev-vdW-DF2 single point of a slab, in VASP, 5 runs (16 to 32 atoms): 95 to 458 s each on 16 vCPUs (AMD EPYC, Intel Xeon).", "rev-vdW-DF2 single point of a partly opened cut, in VASP (16 atoms): 114 s on 16 vCPUs (AMD EPYC).", "optB88-vdW relaxation of the crystal, in VASP (4 atoms): 227 s on 16 vCPUs (AMD EPYC).", "optB88-vdW single point of the closed cell, in VASP (16 atoms): 68 s on 16 vCPUs (AMD EPYC).", "optB88-vdW single point of a slab, in VASP, 5 runs (16 to 32 atoms): 138 to 616 s each on 16 vCPUs (AMD EPYC, Intel Xeon).", "optB88-vdW single point of a partly opened cut, in VASP (16 atoms): 132 s on 16 vCPUs (AMD EPYC).", "a search of faces in a wider cell on the learned potential PET-MAD, 6 runs (32 to 64 atoms): 616 to 4,567 s each on 16 vCPUs (AMD EPYC, Intel Xeon).", "r²SCAN+rVV10 phonons and stiffness of the unstrained crystal, in VASP (32 atoms): 1,477 s on 32 vCPUs (AMD EPYC)."]}